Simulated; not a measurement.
{"formula": "Y3MgNi14", "space_group": "R3m", "property": "magnetocrystalline anisotropy and orbital moments", "method": {"name": "r²SCAN with spin–orbit coupling, in the projected form, by second variation, summed by tetrahedra, without the spins' canting", "program": "dft", "known_error": "On 20 ferromagnetic metals in our tests, given their measured structures and orders, it had the measured easy direction for 16 and the anisotropy constant within a factor of two for 10, but another order can reverse its sign. r²SCAN has no unique form for spins that can tilt. On 60 random magnets with small cells, in the DFT code but with smearing, older PAW data and coarser k-meshes, the spin–orbit part in its multicollinear form, which we trust less, differed from the projected form's by a median of 21%, and had the other sign for 6."}, "notes": ["These values belong to the calculated collinear order, which may well not be the real one, and another order would have others.", "The anisotropy is for 0 K, and includes the dipolar energy. We haven't tested the orbital moments against measurements.", "An element's sites are numbered as they come in the structure."], "caution": "Some of these results are doubtful; see the notes after them.", "values": {"anisotropy_constant_MJ_per_m3": -0.047, "anisotropy_energy_meV_per_magnetic_atom": -0.0051, "easy_plane_at_right_angles_to": "c", "direction_is_clear_of_the_k_point_error": false, "spin_magnetisation_T": 0.21, "orbital_moments_μB": {"spins along c": {"Y1": -0.002, "Y2": -0.004, "Y3": -0.004, "Ni1": 0.02, "Ni2": 0.023, "Ni3": 0.018, "Ni4": 0.021, "Ni5": 0.022, "Ni6": 0.024, "Ni7": 0.037, "Ni8": 0.028}, "spins along a": {"Y1": -0.003, "Y2": -0.004, "Y3": -0.004, "Ni1": 0.029, "Ni2": 0.031, "Ni3": 0.019, "Ni4": 0.03, "Ni5": 0.027, "Ni6": 0.025, "Ni7": 0.032, "Ni8": 0.026}}}, "structure": {"cell": {"a": 4.86, "c": 35.54}, "sites": [["Y", "3a", 0, 0, 0], ["Y", "3a", 0, 0, 0.0997], ["Y", "3a", 0, 0, 0.2054], ["Mg", "3a", 0, 0, 0.2978], ["Ni", "3a", 0, 0, 0.4285], ["Ni", "3a", 0, 0, 0.539], ["Ni", "3a", 0, 0, 0.6501], ["Ni", "3a", 0, 0, 0.7617], ["Ni", "3a", 0, 0, 0.8727], ["Ni", "9b", 0.1657, 0.8343, 0.3737], ["Ni", "9b", 0.1668, 0.8332, 0.4841], ["Ni", "9b", 0.1668, 0.8332, 0.5944]], "relaxed_in": "r²SCAN", "starting_structure": "a guess, made by putting other elements into another crystal's structure, and relaxing or resizing it with learned potentials"}, "ground_state": {"method": "r²SCAN", "program": "dft", "energy_above_hull_meV_per_atom": 3, "magnetic_order": "ferromagnetic", "kind_of_order_is_decided_in_this_method": false}, "notes_on_the_results": {"notes": ["Spin–orbit coupling is added to the collinear state by second variation. In r²SCAN the spin moments within atomic spheres are Y1 −0.07, Y2 −0.07, Y3 −0.06, Ni1 0.36, Ni2 0.38, Ni3 0.28, Ni4 0.38, Ni5 0.36, Ni6 0.36, Ni7 0.50, Ni8 0.37 μB.", "The spins come out lying in the plane at right angles to c. Along c they cost 0.0051 meV per magnetic atom more, so K = −0.047 MJ/m³, to within about 0.026 from the k-points and how they are summed. K is too near its error, so which direction is easier isn't settled.", "In meV per magnetic atom, the energy along a less that along c is made of +0.0003 from spin–orbit coupling in second variation with smearing, −0.0057 from removing the smearing and +0.0003 from the dipolar fields between the atoms (without a sample's shape). Half the change in each element's spin–orbit energy is Y +0.0005, Mg +0.0000, Ni +0.0002. That splits what two elements cause together equally between them, and would add up to the first part if second order were exact. Here the shares add up to +0.0007, which is far from it, so they are at best a rough guide to which element causes the anisotropy.", "Orbital moments are means over a site's atoms, projected on orthogonalised (Löwdin) atomic orbitals, in second variation, and positive where parallel to the atom's spin.", "The anisotropy field 2|K|/M would be 0.57 T, but no field, magnetic hardness or energy product is given as a value, since K's sign isn't settled.", "The dipolar part is summed over the spin density of the run without spin–orbit coupling. It leaves out each atom's field on itself, taking an atom to be all the points that lie nearest to it. With touching spheres as the atoms, it would be +0.0004 meV per magnetic atom, in place of +0.0003.", "In its projected form, r²SCAN sees the spin density only along the direction that is being tested, so a tilt of the spins away from that direction has no exchange field. Symmetry lets the spins cant when they lie along some of these directions. The projected form leaves out the energy of that canting, which can exceed the whole anisotropy, and reverse its sign.", "By the DFT code's own check, second variation's spin–orbit part may be off even in sign, through terms of higher order in the coupling or too coarse a k-mesh.", "The finest k-mesh has 1,600 points. The directions' energies are summed on it by tetrahedra, which have no smearing but converge more slowly with the k-mesh. The density, the spin and orbital moments and the elements' shares have a Gaussian smearing of 0.1 eV. The PAW data and the cutoff, of 528 eV, are the defaults of the DFT code.", "The remaining notes are on the crystal's structure and ground state.", "The magnetic order is undecided, since the lowest states are too close to rank with confidence. DFT often gives a metal weak moments that the real one lacks, so this one's may not be real."]}, "run_times": {"this_property": ["r²SCAN single point (18 atoms, 200 k-points, spin-polarised): 51 s on 8 vCPUs (Intel Xeon).", "NumPy and SciPy, dipolar sum over the spin density: 11 s on 8 vCPUs (Intel Xeon).", "r²SCAN single point with force-theorem magnetic anisotropy, continued from the converged state, 2 runs (18 atoms, 200 k-points, spin-polarised): 3.8 min and 9.2 min (1,600-point k-mesh for the non-self-consistent bands) on 8 vCPUs (Intel Xeon).", "Together these used 1.9 vCPU-hours."]}}